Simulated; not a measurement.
{"material": "P-3m1 SrZn₂As₂(0001) on Pnma BiF₃(100)", "family": "junctions of semiconductors and insulators", "design": {"substrate": "BiF3", "film": "SrZn2As2", "fit": 1}, "method": "One abrupt interface between two stoichiometric slabs in vacuum, at 0 K, with the film strained to the substrate. Indices are on the axes of each space group's standard setting. Each crystal was relaxed beforehand in r²SCAN+rVV10 in VASP. The learned potential PET-MAD ranked its faces and endings, and with D3 chose the arrangement, and but for magnetic metals and some other magnets set the film's thinning and inner displacements and each slab's far face, which DFT holds as they are. r²SCAN+rVV10 in our DFT code (PAW, 480 eV, dipole correction) relaxed up to 6 Å on each side of the interface, and the same atoms of each slab alone, for up to three pairs of endings. The values are those of the pair with the highest work of separation less the cost of its two cuts, which is the potential's less what the bare slabs gain in DFT. Band edges are those of the unstrained bulk crystals in HSE06, plus any spin–orbit shift, lined up by the atoms' potentials in each slab's middle, and followed to the interface along any field there. The spin–orbit shifts of BiF₃ are HSE06's own, on that build. They're how far the whole zone's edges move, against the mean potential, when the coupling is turned on. The spin–orbit shifts of SrZn₂As₂ are from r²SCAN in VASP.", "check_against_measurements": {"summary": "The valence offsets were compared with published measurements on 103 pairs, whatever face was measured, and the conduction offsets on 40, many of them derived from measured gaps. They were 0.91 and 0.93 eV off (root mean square). Half of the valence offsets were within 0.38 eV, but 19 missed by over 1 eV, and the worst by 3.9 eV. Sorted afterwards, those with a face that is said to be made neutral by a partly filled plane, or with a warning of a field, did no better than predicting no change, and those with a gap of over 6 eV were about 1.2 eV off. The work and the dipole are unchecked. About a fifth of the library was added after this comparison: most of its magnets, ordered alloys and semimetals, every crystal of over 24 atoms, and those with Pr, Nd or a noble gas.", "properties": {"valence offset": {"bar": "missed, with a mean error in a change of 0.92 eV, against a bar of 0.35 and 1.76 for predicting no change", "least_change_taken_as_resolved": "0.95 eV"}, "conduction offset": {"bar": "missed, with a mean error in a change of 0.70 eV, against a bar of 0.35 and 1.42 for predicting no change", "least_change_taken_as_resolved": "0.95 eV"}}}, "warnings": ["Nothing tests how far the two crystals would react in time, or whether this interface could be grown. Other faces, endings or oxygen contents can give very different values."], "caution": "Some of these results are doubtful; see the notes after them.", "substrate": {"formula": "BiF3", "space_group": "Pnma", "lattice_lengths_A": [6.781, 7.146, 4.369], "face": "(100)", "cells_in_the_ending": 1, "outer_planes_before_relaxing": "F, BiF₂ at 1.1 Å, BiF₂ at 2.5 Å (the cut goes through a plane of F₂, and leaves it partly filled, with F)", "on_the_relaxed_bare_face": "each element's outermost atom lies at a depth of 0.0 Å for F and 1.1 Å for Bi", "hse06_gap_eV": 5.42, "r2scan_rvv10_gap_without_spin_orbit_coupling_eV": 5.67, "spin_orbit_coupling_included": true, "bare_ionisation_energy_eV": 9.35, "bare_electron_affinity_eV": 3.93}, "film": {"formula": "SrZn2As2", "space_group": "P-3m1", "lattice_lengths_A": [4.202, 4.202, 7.247], "face": "(0001)", "cells_in_the_ending": 1, "outer_planes_before_relaxing": "Zn, As at 0.7 Å, Sr at 2.7 Å", "on_the_relaxed_bare_face": "each element's outermost atom lies at a depth of 0.0 Å for Zn, 0.3 Å for As and 2.4 Å for Sr", "note": "The lattice lengths are the unstrained crystal's, and the bare levels the strained film's.", "hse06_gap_eV": 1.09, "r2scan_rvv10_gap_without_spin_orbit_coupling_eV": 0.73, "spin_orbit_coupling_included": true, "bare_ionisation_energy_eV": 4.73, "bare_electron_affinity_eV": 3.64}, "fit": "2 cells of SrZn₂As₂(0001) on 1 of BiF₃(100), with [11-20] along [001], in 31.2 Å² and 88 atoms; the film is strained by +4.0% and −1.8% in the plane and −0.4% along its normal", "values": {"valence_offset_eV": 4.31, "conduction_offset_eV": -0.02, "work_of_separation_J_per_m2": 0.73, "shortest_distance_across_A": 2.04, "interface_dipole_eV": -0.31, "alignment": "between types I and II, as the two conduction edges are nearly level"}, "standard_errors": {}, "definitions": {"valence_offset_eV": "The film's valence edge less the substrate's.", "conduction_offset_eV": "The film's conduction edge less the substrate's.", "work_of_separation_J_per_m2": "The energy to part the interface into two relaxed slabs, with the film still strained.", "shortest_distance_across_A": "The shortest distance between an atom of the substrate and one of the film.", "interface_dipole_eV": "How far joining raises the film's levels against the substrate's, from where a common vacuum level puts them."}, "search": ["the learned potential PET-MAD, with D3's dispersion, relaxed 32 placings of 2 pairs of endings, and has a work of separation of 0.84 J/m² for this one", "BiF₃ ends, before relaxing and in one cell of its face, in F, BiF₂ at 1.1 Å, BiF₂ at 2.5 Å (the cut goes through a plane of F₂, and leaves it partly filled, with F)", "SrZn₂As₂ ends, before relaxing and in one cell of its face, in Zn, As at 0.7 Å, Sr at 2.7 Å"], "other_endings": ["in the same DFT with BiF₃ ending in BiF₂, F₂ at 1.1 Å, BiF₂ at 2.1 Å, which ranks 0.21 J/m² behind: valence offset +4.27 eV, conduction offset −0.05 eV, dipole +0.64 eV and work of separation 0.58 J/m², with a bare ionisation energy of 8.37 eV for BiF₃ and Zn–F nearest across (its joined cell's furthest atom, of F, moved 0.44 Å)"], "bonding": "shortest distance across 2.04 Å (Zn–F, the film's atom first); contacts within 1.17 times their covalent radii and 0.7 Å of both atoms' shortest: Zn–F 6.4 per nm² at 2.04–2.08 Å, As–Bi 3.2 per nm² at 2.98 Å", "structure": {"cell_A": [[4.369, 0.0, 0.0], [0.0, 7.146, 0.0], [0.0, 0.0, 64.0]], "symbols": "F Bi F F F F Bi F F Bi F F F F Bi F F Bi F F F F Bi F F Bi F F F F Bi F F Bi F F F F Bi F F Bi F F F F Bi F Zn As Sr As Zn Zn As Sr As Zn Zn As Sr As Zn Zn As Sr As Zn Zn As Sr As Zn Zn As Sr As Zn Zn As Sr As Zn Zn As Sr As Zn", "substrate_atoms": 48, "positions_from_the_learned_potential_A": [[2.31, 1.78, 7.69], [4.09, 1.78, 8.85], [0.43, 4.01, 8.94], [0.44, 6.7, 8.93], [2.66, 3.04, 10.13], [2.66, 0.52, 10.14], [1.62, 5.35, 10.24], [0.3, 1.78, 11.17], [4.08, 5.36, 11.31], [2.44, 1.78, 12.13], [1.73, 4.06, 12.31], [1.74, 6.66, 12.31], [3.94, 3.09, 13.52], [3.94, 0.49, 13.52], [0.3, 5.36, 13.74], [1.88, 1.79, 14.53], [2.48, 5.36, 14.73], [4.07, 1.79, 15.51], [0.43, 4.06, 15.74], [0.43, 6.66, 15.74], [2.61, 3.09, 16.91], [2.61, 0.49, 16.91], [1.89, 5.36, 17.14], [0.3, 1.79, 17.92], [4.07, 5.36, 18.12], [2.48, 1.79, 18.9], [1.76, 4.06, 19.13], [1.76, 6.66, 19.13], [3.94, 3.09, 20.3], [3.94, 0.49, 20.3], [0.3, 5.36, 20.53], [1.88, 1.79, 21.31], [2.48, 5.36, 21.51], [4.07, 1.79, 22.29], [0.44, 4.05, 22.55], [0.41, 6.68, 22.54], [2.66, 3.05, 23.79], [2.57, 0.54, 23.75], [1.88, 5.42, 23.91], [0.27, 1.71, 24.85], [4.04, 5.45, 24.84], [2.59, 1.86, 25.75], [1.63, 4.02, 25.8], [1.78, 6.64, 25.98], [3.89, 3.15, 27.13], [3.99, 0.51, 27.51], [0.09, 5.35, 27.23], [2.18, 5.06, 28.04], [2.11, 1.83, 56.31], [4.29, 0.66, 55.97], [4.3, 3.05, 53.87], [2.11, 1.88, 51.91], [4.3, 0.71, 51.2], [2.11, 1.85, 49.33], [4.29, 0.68, 48.62], [4.3, 3.07, 46.66], [2.11, 1.88, 44.7], [4.3, 0.71, 43.98], [2.11, 1.85, 42.12], [4.29, 0.68, 41.41], [4.3, 3.07, 39.44], [2.11, 1.88, 37.48], [4.3, 0.71, 36.77], [2.11, 1.85, 34.9], [4.29, 0.69, 34.22], [4.27, 3.07, 32.2], [2.05, 1.9, 30.22], [4.21, 0.86, 29.54], [4.29, 5.4, 56.31], [2.11, 4.24, 55.97], [2.11, 6.62, 53.87], [4.3, 5.46, 51.91], [2.11, 4.28, 51.2], [4.29, 5.42, 49.33], [2.11, 4.25, 48.62], [2.11, 6.64, 46.66], [4.3, 5.46, 44.7], [2.11, 4.28, 43.98], [4.29, 5.42, 42.12], [2.11, 4.25, 41.41], [2.11, 6.64, 39.44], [4.3, 5.46, 37.48], [2.11, 4.28, 36.77], [4.29, 5.42, 34.9], [2.1, 4.26, 34.2], [2.11, 6.71, 32.24], [4.33, 5.54, 30.28], [2.16, 4.29, 29.91]], "relaxed_positions_A": [[2.31, 1.78, 7.69], [4.09, 1.78, 8.85], [0.43, 4.01, 8.94], [0.44, 6.7, 8.93], [2.66, 3.04, 10.13], [2.66, 0.52, 10.14], [1.62, 5.35, 10.24], [0.3, 1.78, 11.17], [4.08, 5.36, 11.31], [2.44, 1.78, 12.13], [1.73, 4.06, 12.31], [1.74, 6.66, 12.31], [3.94, 3.09, 13.52], [3.94, 0.49, 13.52], [0.3, 5.36, 13.74], [1.88, 1.79, 14.53], [2.48, 5.36, 14.73], [4.07, 1.79, 15.51], [0.43, 4.06, 15.74], [0.43, 6.66, 15.74], [2.61, 3.09, 16.91], [2.61, 0.49, 16.91], [1.89, 5.36, 17.14], [0.3, 1.79, 17.92], [4.07, 5.36, 18.12], [2.48, 1.79, 18.9], [1.76, 4.06, 19.13], [1.76, 6.66, 19.13], [3.94, 3.09, 20.3], [3.94, 0.49, 20.3], [0.3, 5.36, 20.53], [1.88, 1.79, 21.31], [2.48, 5.36, 21.51], [4.07, 1.79, 22.29], [0.47, 4.02, 22.5], [0.44, 6.68, 22.5], [2.65, 3.04, 23.77], [2.56, 0.54, 23.72], [1.85, 5.41, 23.95], [0.28, 1.72, 24.82], [4.02, 5.44, 24.8], [2.6, 1.86, 25.73], [1.65, 4.0, 25.79], [1.77, 6.64, 25.93], [3.87, 3.15, 27.13], [3.94, 0.51, 27.47], [0.04, 5.35, 27.26], [2.16, 5.09, 28.02], [2.08, 1.84, 56.29], [4.26, 0.67, 55.95], [4.27, 3.05, 53.85], [2.08, 1.89, 51.89], [4.27, 0.72, 51.18], [2.08, 1.86, 49.31], [4.26, 0.69, 48.6], [4.27, 3.07, 46.64], [2.08, 1.89, 44.68], [4.27, 0.72, 43.96], [2.08, 1.86, 42.1], [4.26, 0.69, 41.39], [4.27, 3.07, 39.42], [2.08, 1.89, 37.46], [4.27, 0.72, 36.75], [2.08, 1.86, 34.88], [4.26, 0.7, 34.18], [4.25, 3.08, 32.2], [2.01, 1.91, 30.16], [4.18, 0.9, 29.5], [4.26, 5.41, 56.29], [2.08, 4.24, 55.95], [2.08, 6.63, 53.85], [4.27, 5.46, 51.89], [2.08, 4.29, 51.18], [4.26, 5.43, 49.31], [2.08, 4.26, 48.6], [2.08, 6.65, 46.64], [4.27, 5.46, 44.68], [2.08, 4.29, 43.96], [4.26, 5.43, 42.1], [2.08, 4.26, 41.39], [2.08, 6.65, 39.42], [4.27, 5.46, 37.46], [2.08, 4.29, 36.75], [4.26, 5.43, 34.88], [2.07, 4.27, 34.16], [2.08, 6.72, 32.23], [4.29, 5.55, 30.23], [2.12, 4.3, 29.9]], "largest_force_eV_per_A": 0.135}, "notes_on_the_results": {"warnings": ["BiF₃'s bare levels, and so the dipole, are those of its partly filled plane, and may be far from a real surface's. So may the line-up, where the crystals hardly bond.", "The comparison with measurements had no search of the whole zone, and took every spin–orbit shift from r²SCAN, so it doesn't test how the edges of BiF₃ are found here."]}, "run_times": ["structure search with the learned potential PET-MAD and D3 (88 atoms): 304 s on 16 vCPUs (AMD EPYC).", "r²SCAN+rVV10 potentials and edges of a bulk crystal in our DFT code, 2 runs (5 to 16 atoms): 5 to 6 s each on 16 vCPUs (AMD EPYC).", "HSE06 band edges of a bulk crystal in our DFT code, 2 runs (5 to 16 atoms): 7 to 12 s each on 16 vCPUs (AMD EPYC, Intel Xeon).", "r²SCAN+rVV10 relaxation of a slab in our DFT code, 5 runs (40 to 88 atoms): 29 to 392 s each on 16 vCPUs (Intel Xeon).", "r²SCAN+rVV10 single point of a slab in our DFT code, 5 runs (40 to 88 atoms): 38 to 198 s each on 16 vCPUs (Intel Xeon).", "HSE06 band edges of BiF₃, at listed points and over the zone, in our DFT code (16 atoms): 13 s on 16 vCPUs (AMD EPYC).", "HSE06 band edges of BiF₃ over the zone, without and with spin–orbit coupling, each started from r²SCAN, in our DFT code (16 atoms): 72 s on 16 vCPUs (Intel Xeon).", "HSE06 band edges of SrZn₂As₂, at listed points and over the zone, in our DFT code (5 atoms): 10 s on 16 vCPUs (AMD EPYC)."]}